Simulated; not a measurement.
{"what": "the Hf 4f XPS line, atom by atom", "series": ["the Hf 4f line in this stack, by the atom's bonds and depth, with typical atoms of the commonest and the most unlike bondings", "the Hf 4f line of Hf in each bonding at an interface, from that of the amorphous HfO₂ there, by the stack"], "stack": "HfO₂/nitrided SiO₂ on Si(001)", "model": "The clean cell has 291 atoms and is 10.9 × 10.9 Å in the plane. It repeats 16 Å of Si, 6 Å of amorphous SiO₂, 11 Å of amorphous HfO₂ and 6 Å of amorphous SiO₂, with no vacuum. The cell is a periodic stack of 16 Å of Si(001), at its own r²SCAN lattice in the plane, and 11 Å of amorphous HfO₂, of about 9.5 g/cm³, with 6 Å of amorphous SiO₂ between them on each side. Each SiO₂ layer was melted with four N atoms (3.4×10¹⁴ cm⁻²) among its 14 Si, and all ended within about 2 Å of the HfO₂, bonded to both Si and Hf. The band edges are taken as the pure oxides'. The channel's two faces have 24 Si–O and 4 Si–H bonds, and 2 Si–Si between their own atoms. The film has just enough oxygen to close every shell. The learned potentials NEP89 and PET-MAD melted the film and cooled it over about 160 ps, with restraints that kept the faces' chosen bonds, the layers and a small dipole, and kept it from crystallising. It was chosen from several such quenches for a clean gap and a weak field in the channel, in r²SCAN. r²SCAN made and undid 72 defects in it, to let it settle, and relaxed its atoms and its period. A real interface has many local structures, and this is only one model.", "method": "XPS binding energies by ΔSCF in VASP 6.6.1, with plane waves to 420 eV and PAW potentials, in the screened hybrid HSE06, the meta-GGA r²SCAN and the GGA PBEsol, each self-consistent. A binding energy is the total energy with one core electron taken from one atom, less the ground state's, with the atoms held. The valence electrons relax about the hole. The hole is spherical and has no spin, and the other core electrons are frozen, so there are no multiplets, spin–orbit splittings, satellites or widths. The structures were relaxed beforehand in our DFT code's HSE06. The runs have the one k-point (¼, ¼, ¼). The electron leaves the cell, and the hole's periodic images are removed by this study's own solution of Komsa and Pasquarello's model, with the layers' calculated optical permittivities. That leaves a lone hole at its nearest interface, with the thick layer on each side going on for ever, and with any layer of under 8.5 Å between them as it is. No layer has free carriers. The PAW files are H, Hf_sv_GW, N, O and Si_GW. VASP's warning from BRMIX comes once, as a charged cell's run starts from neutral atoms' densities, and is harmless there. Where mixing didn't settle, a run went on by direct minimisation, and any error from FEXCP is that first try's.", "known_errors": "Against measurements, this study's HSE06 values (r²SCAN's at metals) were off on average by 0.32 eV (28.4%) in 55 shifts of atoms at interfaces or defects (with the right sign in 50 of the 51 of 0.3 eV or more), 0.33 eV (12.1%) in 16 shifts between layers (with the right sign in 16 of the 16 of 0.3 eV or more) and 0.42 eV (42% of a typical shift of 1 eV) in 38 lines counted from another element's or from a metal's Fermi level. Our marks are 25% with nine right signs in ten for each of the first two groups, and 0.5 eV for the third. By those, the first misses. Without GeO₂'s values, whose miss led us to change Ge's PAW file, the first group was 0.29 eV (26.6%) off, and the first misses. 49 more measured values have no calculated one. A measured peak's assignment to a bonding is itself often inferred, and some were measured on another shell, as Ga's and Ge's 3d. As a test of the frozen core, HSE06's shifts between gas molecules were set against all-electron ΔSCF in PySCF: Hf 4f was, on average over 3 shifts, 0.29 eV (21%) too large. In r²SCAN, a cell of twice the area moved six shifts in three clean stacks by up to 0.04 eV (4% of a shift of 1 eV), and a 4 × 4 mesh of k-points by up to 0.01. A shift between two layers includes this model's interface dipole. Its error can only be judged from the band offsets, which have the functional's own error too.", "notes": ["A hole and its periodic images can pull an empty level under the filled ones, and the lowest state then has electrons in that level, which sudden photoemission need not put there. Where that happened or was likely, or the run didn't settle, the value is instead that of the state which direct minimisation reaches from the ground state's orbitals, with no empty bands, of which VASP warns. That is so in HSE06, r²SCAN and PBEsol for Hf155, Hf198, Hf233, Hf123, Hf250, Hf239, Hf151, Hf201, Hf224, Hf188, Hf126, Hf269, Hf240 and Hf192."], "conventions": "A shift is positive where the binding energy is higher, and counts from a layer's mean line in the clean stack: Hf 4f from that of the amorphous HfO₂. A mean line is that of the layer's regular inner atoms, with their mean initial state and the mean screening of up to three of them. A shift's initial-state part is that of the core's Kohn–Sham level in the ground state, and its final-state part is the rest, which comes from how the hole is screened. Each binding energy is calculated as a difference from the same line in a gas. A shift uses no measured value. The valence edge of Si is its bulk's, at the layer's middle in the clean stack, in each functional's own bands, and a crystal's includes spin–orbit coupling. Its distance from this cell's last filled level is our DFT code's, with r²SCAN's for PBEsol. A measurement from the Fermi level is higher by that level's height over the edge. An IAO charge is an atom's charge in our DFT code's intrinsic atomic orbitals, in HSE06, without the hole. Atoms keep their numbers in the clean stack. A depth counts from the plane that divides two layers, which an interface's own atoms can lie on either side of. Interface 1 is the upper (001) face of Si under SiO₂. Interface 2 is the first interface of SiO₂ with HfO₂. Interface 3 is the second interface of SiO₂ with HfO₂. Interface 4 is the lower (001) face of Si under SiO₂.", "mean_lines": [{"line": "Hf 4f", "layer": "amorphous HfO₂", "inner_atoms": 18, "of_which_a_hole_counts_in_the_mean": 3, "shift_eV": "the zero", "Hf 4f binding energy from the valence edge of Si, less that of gaseous HfF₄ from the vacuum, eV": {"HSE06": -8.55, "r²SCAN": -8.25, "PBEsol": -8.14}, "standard_deviation_of_their_initial_state_shifts_in_PBEsol_eV": 0.24, "slope_of_the_layer's_initial_state_shifts_along_z_in_PBEsol_eV_per_nm": 0.18, "part of the line that is screening by the other layers, in the continuum model, eV": 0.0}], "atoms_with_a_hole": [{"atom": "Hf123", "place": "0.1 Å into the amorphous SiO₂ from interface 2", "bonds_angstrom": {"O200": 2.087, "O134": 2.087, "O232": 2.18, "N181": 2.184, "N254": 2.186, "O142": 2.299, "O270": 2.489}, "iao_charge": 1.59, "Hf 4f shift, eV": {"HSE06": 0.37, "r²SCAN": 0.38, "PBEsol": 0.39}, "parts_of_PBEsol's_shift_eV": {"initial_state": 0.34, "final_state": 0.05}}, {"atom": "Hf250", "place": "at interface 2", "bonds_angstrom": {"O197": 2.01, "O232": 2.148, "O216": 2.18, "O260": 2.214, "N181": 2.253, "O171": 2.264, "O284": 2.396, "O208": 2.708}, "iao_charge": 1.6, "Hf 4f shift, eV": {"HSE06": 0.53, "r²SCAN": 0.52, "PBEsol": 0.49}, "parts_of_PBEsol's_shift_eV": {"initial_state": 0.5, "final_state": -0.01}}, {"atom": "Hf239", "place": "1.7 Å into the amorphous HfO₂ from interface 2", "bonds_angstrom": {"O183": 1.939, "O284": 2.066, "O130": 2.103, "O229": 2.177, "N181": 2.194, "O260": 2.289}, "iao_charge": 1.58, "Hf 4f shift, eV": {"HSE06": -0.11, "r²SCAN": -0.08, "PBEsol": -0.07}, "parts_of_PBEsol's_shift_eV": {"initial_state": -0.14, "final_state": 0.07}}, {"atom": "Hf151", "place": "1.9 Å into the amorphous HfO₂ from interface 2", "bonds_angstrom": {"O203": 2.02, "O291": 2.061, "O197": 2.088, "O121": 2.101, "O246": 2.243, "O179": 2.261, "O255": 2.551}, "iao_charge": 1.61, "Hf 4f shift, eV": {"HSE06": 0.38, "r²SCAN": 0.38, "PBEsol": 0.37}, "parts_of_PBEsol's_shift_eV": {"initial_state": 0.31, "final_state": 0.06}}, {"atom": "Hf201", "place": "2.1 Å into the amorphous HfO₂ from interface 2", "bonds_angstrom": {"O183": 1.972, "O220": 2.035, "O291": 2.066, "O154": 2.218, "N137": 2.247, "O218": 2.286}, "iao_charge": 1.55, "Hf 4f shift, eV": {"HSE06": -0.56, "r²SCAN": -0.51, "PBEsol": -0.47}, "parts_of_PBEsol's_shift_eV": {"initial_state": -0.48, "final_state": 0.01}}, {"atom": "Hf224", "place": "3.8 Å into the amorphous HfO₂ from interface 2", "bonds_angstrom": {"O248": 1.941, "O260": 1.959, "O196": 1.996, "O203": 2.064, "O288": 2.207}, "iao_charge": 1.53, "Hf 4f shift, eV": {"HSE06": -0.3, "r²SCAN": -0.3, "PBEsol": -0.28}, "parts_of_PBEsol's_shift_eV": {"initial_state": -0.35, "final_state": 0.07}}, {"atom": "Hf233", "place": "5.0 Å into the amorphous HfO₂ from interface 2", "bonds_angstrom": {"O248": 1.933, "O231": 2.042, "O226": 2.065, "O130": 2.1, "O229": 2.145, "O186": 2.318}, "iao_charge": 1.55, "Hf 4f shift, eV": {"HSE06": -0.21, "r²SCAN": -0.2, "PBEsol": -0.18}, "parts_of_PBEsol's_shift_eV": {"initial_state": -0.25, "final_state": 0.07}}, {"atom": "Hf155", "place": "5.3 Å into the amorphous HfO₂ from interface 3", "bonds_angstrom": {"O167": 2.044, "O179": 2.082, "O265": 2.107, "O152": 2.13, "O211": 2.217, "O255": 2.268, "O245": 2.371}, "iao_charge": 1.56, "Hf 4f shift, eV": {"HSE06": 0.29, "r²SCAN": 0.28, "PBEsol": 0.27}, "parts_of_PBEsol's_shift_eV": {"initial_state": 0.31, "final_state": -0.04}}, {"atom": "Hf198", "place": "4.9 Å into the amorphous HfO₂ from interface 3", "bonds_angstrom": {"O249": 2.041, "O223": 2.078, "O129": 2.146, "O247": 2.16, "O154": 2.232, "O211": 2.242, "O140": 2.255}, "iao_charge": 1.58, "Hf 4f shift, eV": {"HSE06": 0.14, "r²SCAN": 0.15, "PBEsol": 0.14}, "parts_of_PBEsol's_shift_eV": {"initial_state": 0.17, "final_state": -0.03}}, {"atom": "Hf188", "place": "3.3 Å into the amorphous HfO₂ from interface 3", "bonds_angstrom": {"O278": 1.893, "O150": 2.027, "O204": 2.087, "O245": 2.125, "O288": 2.251}, "iao_charge": 1.58, "Hf 4f shift, eV": {"HSE06": 0.24, "r²SCAN": 0.23, "PBEsol": 0.24}, "parts_of_PBEsol's_shift_eV": {"initial_state": 0.18, "final_state": 0.06}}, {"atom": "Hf126", "place": "1.3 Å into the amorphous HfO₂ from interface 3", "bonds_angstrom": {"O278": 1.929, "O131": 2.083, "O265": 2.086, "O282": 2.109, "O238": 2.125, "O185": 2.239}, "iao_charge": 1.59, "Hf 4f shift, eV": {"HSE06": 0.03, "r²SCAN": 0.04, "PBEsol": 0.07}, "parts_of_PBEsol's_shift_eV": {"initial_state": -0.08, "final_state": 0.15}}, {"atom": "Hf269", "place": "0.4 Å into the amorphous HfO₂ from interface 3", "bonds_angstrom": {"O222": 1.947, "O266": 1.95, "N163": 2.037, "O256": 2.077, "O238": 2.156}, "iao_charge": 1.56, "Hf 4f shift, eV": {"HSE06": -0.65, "r²SCAN": -0.61, "PBEsol": -0.52}, "parts_of_PBEsol's_shift_eV": {"initial_state": -0.76, "final_state": 0.24}}, {"atom": "Hf240", "place": "0.3 Å into the amorphous SiO₂ from interface 3", "bonds_angstrom": {"N159": 2.046, "O131": 2.052, "O165": 2.1, "O287": 2.114, "O146": 2.154, "O206": 2.494, "O282": 2.514}, "iao_charge": 1.53, "Hf 4f shift, eV": {"HSE06": 0.33, "r²SCAN": 0.33, "PBEsol": 0.34}, "parts_of_PBEsol's_shift_eV": {"initial_state": 0.28, "final_state": 0.06}}, {"atom": "Hf192", "place": "0.5 Å into the amorphous SiO₂ from interface 3", "bonds_angstrom": {"O177": 1.899, "O178": 1.987, "N163": 2.047, "N127": 2.219, "O165": 2.285}, "iao_charge": 1.53, "Hf 4f shift, eV": {"HSE06": -0.56, "r²SCAN": -0.52, "PBEsol": -0.44}, "parts_of_PBEsol's_shift_eV": {"initial_state": -0.6, "final_state": 0.16}}], "agreement_of_the_functionals_on_those_shifts": {"margin": 0.1, "all methods": {"on_each_atom's_sign": {"agree": 12, "disagree": 0, "too_close_to_tell": 2}, "on_each_pair's_order": {"agree": 75, "disagree": 0, "too_close_to_tell": 16}}, "r²SCAN against HSE06": {"on_each_atom's_sign": {"agree": 12, "disagree": 0, "too_close_to_tell": 2}, "on_each_pair's_order": {"agree": 77, "disagree": 0, "too_close_to_tell": 14}, "mean_difference": 0.0121, "mean_absolute_difference_as_percent_of_the_mean_size": 4.9, "mean_absolute_difference_in_changes_between_atoms_as_percent_of_their_mean_size": 4.9}, "PBEsol against HSE06": {"on_each_atom's_sign": {"agree": 12, "disagree": 0, "too_close_to_tell": 2}, "on_each_pair's_order": {"agree": 75, "disagree": 0, "too_close_to_tell": 16}, "mean_difference": 0.0307, "mean_absolute_difference_as_percent_of_the_mean_size": 12.1, "mean_absolute_difference_in_changes_between_atoms_as_percent_of_their_mean_size": 12.3}}, "PBEsol's initial-state shifts of all the Hf atoms, with no hole": [{"layer": "amorphous HfO₂", "bonded_to": "three O and two N", "atoms": 1, "mean_eV": -0.6}, {"layer": "amorphous HfO₂", "bonded_to": "five O and two N", "atoms": 3, "mean_eV": 0.06, "range_eV": [-0.23, 0.34]}, {"layer": "amorphous HfO₂", "bonded_to": "four O and one N", "atoms": 1, "mean_eV": -0.76}, {"layer": "amorphous HfO₂", "bonded_to": "five O and one N", "atoms": 3, "mean_eV": -0.09, "range_eV": [-0.48, 0.36]}, {"layer": "amorphous HfO₂", "bonded_to": "six O and one N", "atoms": 2, "mean_eV": 0.35, "range_eV": [0.28, 0.41]}, {"layer": "amorphous HfO₂", "bonded_to": "seven O and one N", "atoms": 1, "mean_eV": 0.5}, {"layer": "amorphous HfO₂", "bonded_to": "five O", "atoms": 2, "mean_eV": -0.09, "range_eV": [-0.35, 0.18]}, {"layer": "amorphous HfO₂", "bonded_to": "six O", "atoms": 12, "mean_eV": -0.01, "range_eV": [-0.57, 0.25]}, {"layer": "amorphous HfO₂", "bonded_to": "seven O", "atoms": 7, "mean_eV": 0.14, "range_eV": [-0.27, 0.46]}, {"layer": "amorphous HfO₂", "bonded_to": "eight O", "atoms": 1, "mean_eV": 0.17}], "median minutes for one hole on 32 CPUs, with each functional starting from the last one's orbitals": {"PBEsol": 3.4, "r²SCAN": 7.2, "HSE06": 331.6}, "run_times": ["single points of the ground state in VASP, in PBEsol, then r²SCAN, then HSE06 (291 atoms): 6,406 s on 32 vCPUs (AMD EPYC).", "single points with a core hole and no empty bands in VASP, from PBEsol's ground state, in PBEsol, then r²SCAN, then HSE06, 15 runs (291 atoms): 14,369 to 23,160 s each on 32 vCPUs (AMD EPYC, Intel Xeon)."]}